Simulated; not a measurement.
{"property": "local vibrational modes of a defect", "host": "wurtzite AlN", "formula": "AlN", "defect": "B on a site of Al paired with Y on a site of Al", "symbol": "B_Al–Y_Al", "charge": "+1", "space_group_of_the_host": "P6_3mc", "series": ["Local modes of B on a site of Al paired with another defect, in wurtzite AlN", "Local modes of B_Al–Y_Al in wurtzite AlN, by charge", "Local modes of B_Al–Y_Al(+1) across hosts"], "method": "Every value is calculated by DFT, and not measured, in the plane-wave PAW program VASP 6.6.1, and is in the meta-GGA r²SCAN unless it's under another method's name. The cell has 72 sites, on the lattice of r²SCAN in our DFT code, with one mean-value k-point, a cutoff of 500 eV and the PAW files Al, B_GW, N_GW_new and Y_sv. Its charge has a uniform background, and its forces no correction for that. Each run began with a rough one in PBEsol, from neutral atoms, whose mismatch in charge can set off a BRMIX warning there. The form and spin that it starts from were the lowest at this charge in HSE06, in a search of many sites, shapes and spins in our DFT code, on an earlier build, in which this charge is stable for some Fermi levels. That leaves out states whose carrier spreads into the host's bands. Such a search misses a lower form in about 4% of cases. r²SCAN relaxed that start, and moved the light atom (B#1) by ±0.02 Å along three axes. The other force constants began as the perfect supercell's in r²SCAN, with guessed springs for new bonds. Those that a local mode needs were then calculated, by further moves along it, until at least 95% of it lay along calculated moves. That analysis is by our own code. To compare methods, the screened hybrid HSE06 and the GGAs PBEsol and RPBE were each set to relax the defect in that cell, and to move it there along the highest of those modes, up to three (only the highest of a degenerate set), allowing for a small change in their shape. All keep that one lattice. Each method's own would change its values. There is no dispersion term, spin–orbit coupling, temperature or zero-point expansion of the lattice.", "lab_check": "For modes of heavier atoms, r²SCAN passed a check against 45 measured lines in semiconductors, with none in an oxide. It found no mode for one. Its harmonic values of the rest were 2.0% off on average and 9% at worst, and its changes between defects in one host were 8% off, with the right sign in 269 of the 270 that were over 3%. HSE06 was about 2% off, and PBEsol and RPBE 3 to 4% too low. Over both H and heavier atoms, 45 isotope shifts were 4.6% off. Most of the measured lines were read in abstracts, reviews and tables, and no mode in a gap of the host's bands was among them.", "known_error": "In 95 defects in oxides, nitrides and other crystals with wide gaps, a cell of about twice this size changed local modes by 0.5% on average and 2.6% at most, but for one that relaxed otherwise. A 2×2×2 k-mesh changed those of about 120 defects by 0.2% on average and 3% at most. Harder PAW files at 950 eV changed 115 defects' modes by 0.5% on average and 7% at most. Moving every atom changed three defects' by at most 0.2%. A mode near a band's edge can count as local in one cell and not in another, and one can be missed if it's weakly localised, above all in a gap, or if it lies mostly on a displaced neighbour. Under 1,000 cm⁻¹ HSE06's values, which come from its forces, are now and then rough. ", "definitions": "A local mode here lies outside the perfect crystal's phonon bands (over 1% above their top, or in a gap and 2.5% clear of them), and has at least 30% of its kinetic energy on the light atoms and their neighbours. The defect's other atoms may have modes of their own, which are given apart, and only where they were calculated and lie over 2% above the bands. The point group is that of the atoms within about 3 Å of the defect, to 0.05 Å. Modes that it makes degenerate are given as one, at their mean, since the cell's shape and its k-points can split them, and can lower the point group too. Wavenumbers are harmonic unless they're called anharmonic, and are for each element's commonest isotope. Whether a mode shows in infrared absorption or Raman scattering isn't calculated. A light atom's force constants and own wavenumbers are with every other atom held, along its three principal axes, and aren't lines of a spectrum. Its quartiles are those of the wavenumbers among which its kinetic energy along that axis is shared once all atoms move. Inside the host's bands these are rough, since they rest mostly on the perfect crystal's force constants, and are no sharp lines. A small v is a vacancy.", "structure_in_r²SCAN": {"shape": "One Y lies on a 4-fold site of Al, with 5 N at 2.16 to 2.93 Å. One B lies 0.65 Å from a 4-fold site of Al, with 3 N at 1.46 to 1.53 Å. Those two atoms are 3.17 Å apart.", "point_group": "Cs", "atoms_Å": {"B#1": "0.000 0.000 0.000", "N#2": "-0.186 0.112 1.443", "N#3": "-0.449 -1.304 -0.664", "N#4": "0.910 1.037 -0.668", "Y#5": "-2.001 1.161 2.174", "N#6": "-2.346 1.359 -0.726"}, "largest_force_left_eV/Å": 0.005}, "electrons_in_r²SCAN": {"net_spin_μB": 1, "moments_in_the_atoms'_spheres_μB": {"N#6": 0.56}, "least_gap_within_one_spin_at_the_k_point_eV": 1.28, "energies_of_other_net_spins_above_it_unrelaxed_eV": {"3 μB": 5.18}}, "top_of_the_host's_phonon_bands_in_r²SCAN": "898 cm⁻¹, from the force constants of a perfect cell of 160 sites. Those lack the long-range field of the longest longitudinal optical waves, which may lie higher, or in a gap. Without that field a gap among the optical bands can also close, and a mode in it then isn't listed.", "local_modes": [{"r²SCAN_wavenumber_cm⁻¹": 1095, "degeneracy": 1, "lies": "22% above the host's phonon bands", "motion": "It mainly stretches N#2–B#1.", "shares_of_its_kinetic_energy": {"B#1": 0.61, "N#2": 0.33}, "moves_for_a_longest_of_1": {"B#1": "0.15 -0.10 -0.98", "N#2": "-0.08 0.05 0.65", "N#3": "-0.01 0.01 0.12", "N#4": "-0.01 0.01 0.11"}, "changes_of_bonds_with_those_moves": {"B#1–N#2": 1.65, "B#1–N#3": -0.53, "B#1–N#4": -0.5}, "direction_of_B#1's_move": "10° from the c axis", "isotopes_in_r²SCAN": [{"change": "¹⁰B in place of ¹¹B at B#1", "wavenumber_cm⁻¹": 1128, "shift_cm⁻¹": 33.1}, {"change": "¹⁵N in place of ¹⁴N at N#2", "wavenumber_cm⁻¹": 1083, "shift_cm⁻¹": -11.6}], "by_method_cm⁻¹": {"r²SCAN": 1095, "HSE06": 1120, "PBEsol": 1091, "RPBE": 1093}, "methods'_range_as_%_of_their_mean": 2.6}, {"r²SCAN_wavenumber_cm⁻¹": 964, "degeneracy": 1, "lies": "7% above the host's phonon bands", "shares_of_its_kinetic_energy": {"B#1": 0.56, "N#3": 0.12, "N#4": 0.11, "N#2": 0.03}, "moves_for_a_longest_of_1": {"B#1": "0.50 0.87 -0.01", "N#2": "-0.11 -0.18 0.02", "N#3": "-0.18 -0.34 -0.13", "N#4": "-0.18 -0.31 0.12"}, "changes_of_bonds_with_those_moves": {"B#1–N#3": 1.28, "B#1–N#4": -1.26}, "direction_of_B#1's_move": "89° from the c axis", "isotopes_in_r²SCAN": [{"change": "¹⁰B in place of ¹¹B at B#1", "wavenumber_cm⁻¹": 992, "shift_cm⁻¹": 27.6}], "by_method_cm⁻¹": {"r²SCAN": 964, "HSE06": 997, "PBEsol": 975, "RPBE": 974}, "methods'_range_as_%_of_their_mean": 3.3}], "light_atoms_in_r²SCAN": [{"atom": "B#1", "neighbours_Å": {"N#2": 1.459, "N#3": 1.531, "N#4": 1.532}, "principal_axes": [{"axis": "-0.16 0.11 0.98", "force_constant_eV/Å²": 34.3, "own_wavenumber_cm⁻¹": 921, "quartiles_cm⁻¹": [530, 1090, 1090]}, {"axis": "0.51 0.86 -0.01", "force_constant_eV/Å²": 27.0, "own_wavenumber_cm⁻¹": 816, "quartiles_cm⁻¹": [520, 960, 960]}, {"axis": "0.85 -0.49 0.19", "force_constant_eV/Å²": 17.3, "own_wavenumber_cm⁻¹": 653, "quartiles_cm⁻¹": [530, 710, 760]}]}], "bonds_by_method_Å": {"B#1–N#2": {"r²SCAN": 1.459, "HSE06": 1.457, "PBEsol": 1.463, "RPBE": 1.463}}, "host_crystal": {"primitive_cell_Å": ["3.1071 0.0000 0.0000", "-1.5536 2.6908 0.0000", "0.0000 0.0000 4.9789"], "supercell_matrices": {"72 sites": [[-3, -1, -1], [3, 1, -1], [0, -3, 1]]}}, "run_times": ["r²SCAN relaxation, force constants and local modes, in VASP, in the small cell (72 atoms): 6,501 s on 16 vCPUs (AMD EPYC).", "HSE06 relaxation and displacements, in VASP, in the small cell (72 atoms): 1,039 s on 32 vCPUs (Intel Xeon).", "PBEsol relaxation and displacements, in VASP, in the small cell (72 atoms): 336 s on 16 vCPUs (AMD EPYC).", "RPBE relaxation and displacements, in VASP, in the small cell (72 atoms): 568 s on 16 vCPUs (AMD EPYC).", "r²SCAN single point at another spin, in VASP, in the small cell (72 atoms): 139 s on 16 vCPUs (Intel Xeon)."]}